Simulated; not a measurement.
{"material": "P-4m2 AlGaAs₂(112) [zincblende (110)] on Pmc2₁ AlInN₂(100) [wurtzite (11-20)]", "family": "junctions of semiconductors and insulators", "design": {"substrate": "AlInN2", "film": "AlGaAs2", "fit": 1}, "method": "One abrupt interface between two stoichiometric slabs in vacuum, at 0 K, with the film strained to the substrate. Indices are on the axes of each space group's standard setting. Each crystal was relaxed beforehand in r²SCAN+rVV10 in VASP. The learned potential PET-MAD ranked its faces and endings, and with D3 chose the arrangement, and but for magnetic metals and some other magnets set the film's thinning and inner displacements and each slab's far face, which DFT holds as they are. r²SCAN+rVV10 in our DFT code (PAW, 480 eV, dipole correction) relaxed up to 6 Å on each side of the interface, and the same atoms of each slab alone, for up to three pairs of endings. The values are those of the pair with the highest work of separation less the cost of its two cuts, which is the potential's less what the bare slabs gain in DFT. Band edges are those of the unstrained bulk crystals in HSE06, plus any spin–orbit shift from r²SCAN in VASP, lined up by the atoms' potentials in each slab's middle, and followed to the interface along any field there.", "check_against_measurements": {"summary": "The valence offsets were compared with published measurements on 103 pairs, whatever face was measured, and the conduction offsets on 40, many of them derived from measured gaps. They were 0.91 and 0.93 eV off (root mean square). Half of the valence offsets were within 0.38 eV, but 19 missed by over 1 eV, and the worst by 3.9 eV. Sorted afterwards, those with a face that is said to be made neutral by a partly filled plane, or with a warning of a field, did no better than predicting no change, and those with a gap of over 6 eV were about 1.2 eV off. The work and the dipole are unchecked. About a fifth of the library was added after this comparison: most of its magnets, ordered alloys and semimetals, every crystal of over 24 atoms, and those with Pr, Nd or a noble gas.", "properties": {"valence offset": {"bar": "missed, with a mean error in a change of 0.92 eV, against a bar of 0.35 and 1.76 for predicting no change", "least_change_taken_as_resolved": "0.95 eV"}, "conduction offset": {"bar": "missed, with a mean error in a change of 0.70 eV, against a bar of 0.35 and 1.42 for predicting no change", "least_change_taken_as_resolved": "0.95 eV"}}}, "warnings": ["Under this face, AlInN₂'s ordered cell has planes with unlike shares of In and Al, where a random alloy's are alike. So its bare levels and the values belong to this ordering and ending, and needn't be the alloy's.", "AlInN₂ is a small ordered cell, which stands for a crystal whose mixed atoms are usually disordered. Its gap and band edges may differ from a random one's by a few tenths of an eV.", "AlGaAs₂ is a small ordered cell, which stands for a crystal whose mixed atoms are usually disordered. Its gap and band edges may differ from a random one's by a few tenths of an eV.", "Nothing tests how far the two crystals would react in time, or whether this interface could be grown. Other faces, endings or oxygen contents can give very different values."], "substrate": {"formula": "AlInN2", "space_group": "Pmc2_1", "lattice_lengths_A": [3.288, 5.762, 5.368], "face": "(100)", "cells_in_the_ending": 1, "outer_planes_before_relaxing": "In₂N₂, Al₂N₂ at 1.6 Å", "on_the_relaxed_bare_face": "each element's outermost atom lies at a depth of 0.0 Å for N, 0.0 Å for In and 1.6 Å for Al", "hse06_gap_eV": 2.51, "r2scan_rvv10_gap_without_spin_orbit_coupling_eV": 1.75, "spin_orbit_coupling_included": true, "bare_ionisation_energy_eV": 5.72, "bare_electron_affinity_eV": 3.2}, "film": {"formula": "AlGaAs2", "space_group": "P-4m2", "lattice_lengths_A": [3.996, 3.996, 5.672], "face": "(112)", "cells_in_the_ending": 1, "outer_planes_before_relaxing": "AlGaAs₂, AlGaAs₂ at 2.0 Å", "on_the_relaxed_bare_face": "each element's outermost atom lies at a depth of 0.0 Å for As, 0.7 Å for Ga and 0.7 Å for Al", "note": "The lattice lengths are the unstrained crystal's, and the bare levels the strained film's.", "hse06_gap_eV": 1.75, "r2scan_rvv10_gap_without_spin_orbit_coupling_eV": 1.46, "spin_orbit_coupling_included": true, "bare_ionisation_energy_eV": 5.51, "bare_electron_affinity_eV": 3.76}, "fit": "2 cells of AlGaAs₂(112) on 3 of AlInN₂(100), with [1-10] along [010], in 92.8 Å² and 232 atoms; the film is strained by +2.0% and +0.6% in the plane and −0.7% along its normal", "values": {"valence_offset_eV": 0.95, "conduction_offset_eV": 0.19, "work_of_separation_J_per_m2": 1.53, "shortest_distance_across_A": 1.87, "interface_dipole_eV": 0.74, "alignment": "staggered (type II), with the lower conduction edge in AlInN₂ and the higher valence edge in AlGaAs₂"}, "standard_errors": {}, "definitions": {"valence_offset_eV": "The film's valence edge less the substrate's.", "conduction_offset_eV": "The film's conduction edge less the substrate's.", "work_of_separation_J_per_m2": "The energy to part the interface into two relaxed slabs, with the film still strained.", "shortest_distance_across_A": "The shortest distance between an atom of the substrate and one of the film.", "interface_dipole_eV": "How far joining raises the film's levels against the substrate's, from where a common vacuum level puts them."}, "search": ["the learned potential PET-MAD, with D3's dispersion, relaxed 32 placings of 2 pairs of endings, and has a work of separation of 1.58 J/m² for this one", "AlInN₂ ends, before relaxing and in one cell of its face, in In₂N₂, Al₂N₂ at 1.6 Å", "AlGaAs₂ ends, before relaxing and in one cell of its face, in AlGaAs₂, AlGaAs₂ at 2.0 Å", "AlInN₂'s indices are on its ordered cell's axes, and its (100) is the (11-20) face of its parent wurtzite", "AlGaAs₂'s indices are on its ordered cell's axes, and its (112) is the (110) face of its parent zincblende"], "other_endings": ["in the same DFT with AlInN₂ ending in Al₂N₂, In₂N₂ at 1.6 Å, which ranks 0.24 J/m² behind: valence offset +1.43 eV, conduction offset +0.66 eV, dipole +0.14 eV and work of separation 1.29 J/m², with a bare ionisation energy of 6.79 eV for AlInN₂ and Al–N nearest across (its joined cell's furthest atom, of Al, moved 0.90 Å)"], "bonding": "shortest distance across 1.87 Å (Al–N, the film's atom first); contacts within 1.17 times their covalent radii and 0.7 Å of both atoms' shortest: Al–N 2.2 per nm² at 1.87–1.89 Å, Ga–N 1.1 per nm² at 1.93 Å, As–N 2.2 per nm² at 1.96–1.98 Å, Ga–In 1.1 per nm² at 2.47 Å, As–In 3.2 per nm² at 2.55–2.61 Å", "structure": {"cell_A": [[0.0, 5.762, 0.0], [-16.105, 0.0, 0.0], [0.0, 0.0, 53.76]], "symbols": "Al Al N N In In N N Al Al N N In In N N Al Al N N In In N N Al Al N N In In N N Al Al N N In In N N Al Al N N In In N N Al Al N N In In N N Al Al N N In In N N Al Al N N In In N N Al Al N N In In N N Al Al N N In In N N Al Al N N In In N N Al Al N N In In N N Al Al N N In In N N Al Al N N In In N N Al Al N N In In N N Al Al N N In In N N Al Al N N In In N N As Ga Al As As Ga Al As As Ga Al As As Ga Al As As Ga Al As As Ga Al As As Ga Al As As Ga Al As As Ga Al As As Ga Al As As Ga Al As As Ga Al As As Ga Al As As Ga Al As As Ga Al As As Ga Al As As Ga Al As As Ga Al As As Ga Al As As Ga Al As As Ga Al As As Ga Al As", "substrate_atoms": 144, "positions_from_the_learned_potential_A": [[-7.98, 3.59, 7.18], [-10.66, 2.18, 7.18], [-6.23, 3.67, 6.86], [-8.91, 2.1, 6.87], [-10.76, 4.79, 8.45], [-8.08, 0.98, 8.45], [-8.59, 4.67, 8.57], [-5.9, 1.09, 8.57], [-8.04, 3.79, 10.21], [-10.72, 1.97, 10.21], [-6.15, 3.68, 10.16], [-8.83, 2.08, 10.16], [-10.73, 4.75, 11.82], [-8.05, 1.01, 11.82], [-8.55, 4.67, 11.82], [-5.87, 1.09, 11.82], [-8.04, 3.81, 13.46], [-10.73, 1.96, 13.46], [-6.16, 3.65, 13.46], [-8.85, 2.11, 13.46], [-10.73, 4.75, 15.11], [-8.05, 1.01, 15.11], [-8.55, 4.67, 15.11], [-5.87, 1.09, 15.11], [-8.04, 3.81, 16.75], [-10.73, 1.96, 16.75], [-6.16, 3.65, 16.75], [-8.85, 2.11, 16.75], [-10.73, 4.75, 18.4], [-8.05, 1.01, 18.4], [-8.55, 4.67, 18.4], [-5.87, 1.09, 18.4], [-8.04, 3.81, 20.04], [-10.73, 1.96, 20.04], [-6.16, 3.65, 20.04], [-8.85, 2.11, 20.04], [-10.72, 4.77, 21.65], [-8.06, 1.02, 21.69], [-8.55, 4.69, 21.67], [-5.88, 1.12, 21.72], [-8.07, 3.83, 23.28], [-10.74, 1.97, 23.27], [-6.18, 3.71, 23.35], [-8.86, 2.13, 23.35], [-10.86, 4.76, 25.0], [-8.32, 1.09, 25.12], [-8.61, 4.72, 24.91], [-6.08, 1.22, 24.97], [-2.61, 3.59, 7.18], [-5.29, 2.18, 7.18], [-0.86, 3.67, 6.86], [-3.54, 2.1, 6.87], [-5.39, 4.79, 8.45], [-2.71, 0.98, 8.45], [-3.22, 4.67, 8.57], [-0.54, 1.09, 8.57], [-2.67, 3.79, 10.21], [-5.35, 1.97, 10.21], [-0.78, 3.68, 10.16], [-3.47, 2.08, 10.16], [-5.36, 4.75, 11.82], [-2.68, 1.01, 11.82], [-3.18, 4.67, 11.82], [-0.5, 1.09, 11.82], [-2.67, 3.81, 13.46], [-5.36, 1.96, 13.46], [-0.8, 3.65, 13.46], [-3.48, 2.11, 13.46], [-5.36, 4.75, 15.11], [-2.68, 1.01, 15.11], [-3.18, 4.67, 15.11], [-0.5, 1.09, 15.11], [-2.67, 3.81, 16.75], [-5.36, 1.96, 16.75], [-0.8, 3.65, 16.75], [-3.48, 2.11, 16.75], [-5.36, 4.75, 18.4], [-2.68, 1.01, 18.4], [-3.18, 4.67, 18.4], [-0.5, 1.09, 18.4], [-2.67, 3.81, 20.04], [-5.36, 1.96, 20.04], [-0.8, 3.65, 20.04], [-3.48, 2.11, 20.04], [-5.37, 4.77, 21.65], [-2.71, 0.98, 21.68], [-3.22, 4.63, 21.72], [-0.55, 1.03, 21.55], [-2.72, 3.72, 23.34], [-5.37, 2.0, 23.33], [-0.86, 3.5, 23.3], [-3.49, 2.0, 23.45], [-5.51, 4.92, 24.94], [-2.37, 0.87, 24.96], [-3.34, 4.62, 25.0], [-0.29, 0.67, 24.5], [-13.35, 3.59, 7.18], [-16.03, 2.18, 7.18], [-11.6, 3.67, 6.86], [-14.28, 2.1, 6.87], [-0.03, 4.79, 8.45], [-13.45, 0.98, 8.45], [-13.96, 4.67, 8.57], [-11.27, 1.09, 8.57], [-13.4, 3.79, 10.21], [-16.09, 1.97, 10.21], [-11.52, 3.68, 10.16], [-14.2, 2.08, 10.16], [-16.1, 4.75, 11.82], [-13.42, 1.01, 11.82], [-13.92, 4.67, 11.82], [-11.24, 1.09, 11.82], [-13.41, 3.81, 13.46], [-16.09, 1.96, 13.46], [-11.53, 3.65, 13.46], [-14.22, 2.11, 13.46], [-16.1, 4.75, 15.11], [-13.42, 1.01, 15.11], [-13.92, 4.67, 15.11], [-11.24, 1.09, 15.11], [-13.41, 3.81, 16.75], [-16.09, 1.96, 16.75], [-11.53, 3.65, 16.75], [-14.22, 2.11, 16.75], [-16.1, 4.75, 18.4], [-13.42, 1.01, 18.4], [-13.92, 4.67, 18.4], [-11.24, 1.09, 18.4], [-13.41, 3.81, 20.04], [-16.09, 1.96, 20.04], [-11.53, 3.65, 20.04], [-14.22, 2.11, 20.04], [-0.03, 4.72, 21.73], [-13.41, 0.98, 21.66], [-13.93, 4.66, 21.71], [-11.24, 1.09, 21.68], [-13.36, 3.77, 23.31], [-16.1, 1.86, 23.13], [-11.49, 3.67, 23.31], [-14.21, 2.12, 23.28], [-0.03, 4.43, 25.05], [-14.07, 0.94, 25.03], [-13.68, 4.58, 25.03], [-11.25, 1.13, 24.94], [-6.37, 1.9, 46.9], [-4.37, 3.09, 46.22], [-0.33, 3.1, 46.23], [-2.35, 1.93, 46.88], [-0.34, 4.97, 44.7], [-6.37, 0.64, 44.77], [-2.34, 0.64, 44.79], [-4.35, 4.97, 44.68], [-2.36, 2.05, 42.74], [-0.34, 3.49, 42.71], [-4.36, 3.5, 42.69], [-6.36, 2.06, 42.72], [-4.37, 4.96, 40.73], [-2.35, 0.62, 40.73], [-6.38, 0.63, 40.73], [-0.33, 4.95, 40.73], [-6.38, 2.08, 38.74], [-4.35, 3.51, 38.75], [-0.33, 3.51, 38.74], [-2.34, 2.07, 38.74], [-0.33, 4.96, 36.76], [-6.36, 0.62, 36.76], [-2.34, 0.63, 36.75], [-4.34, 4.95, 36.76], [-2.34, 2.08, 34.77], [-0.31, 3.51, 34.77], [-4.35, 3.51, 34.77], [-6.35, 2.07, 34.77], [-4.34, 4.96, 32.78], [-2.32, 0.62, 32.79], [-6.35, 0.63, 32.78], [-0.3, 4.95, 32.78], [-6.4, 2.09, 30.71], [-4.39, 3.53, 30.78], [-0.32, 3.45, 30.91], [-2.37, 2.11, 30.89], [-0.31, 4.96, 29.05], [-6.3, 0.75, 28.64], [-2.36, 0.52, 29.1], [-4.37, 4.96, 28.7], [-2.23, 1.99, 27.25], [-8.27, 3.63, 26.5], [-3.64, 3.75, 26.63], [-5.93, 2.34, 26.53], [-14.42, 1.9, 46.9], [-12.42, 3.09, 46.22], [-8.38, 3.1, 46.23], [-10.4, 1.93, 46.88], [-8.39, 4.97, 44.7], [-14.42, 0.64, 44.77], [-10.39, 0.64, 44.79], [-12.4, 4.97, 44.68], [-10.41, 2.05, 42.74], [-8.39, 3.49, 42.71], [-12.41, 3.5, 42.69], [-14.42, 2.06, 42.72], [-12.42, 4.96, 40.73], [-10.4, 0.62, 40.73], [-14.43, 0.63, 40.73], [-8.38, 4.95, 40.73], [-14.43, 2.08, 38.74], [-12.4, 3.51, 38.75], [-8.39, 3.51, 38.74], [-10.39, 2.07, 38.74], [-8.38, 4.96, 36.76], [-14.41, 0.62, 36.76], [-10.39, 0.63, 36.75], [-12.4, 4.95, 36.76], [-10.39, 2.08, 34.77], [-8.36, 3.51, 34.77], [-12.4, 3.51, 34.77], [-14.4, 2.07, 34.77], [-12.39, 4.96, 32.78], [-10.37, 0.62, 32.79], [-14.4, 0.63, 32.78], [-8.35, 4.95, 32.78], [-14.37, 2.13, 30.92], [-12.32, 3.51, 30.78], [-8.37, 3.6, 30.69], [-10.33, 2.08, 30.69], [-8.39, 5.04, 28.55], [-14.36, 0.52, 29.14], [-10.46, 0.72, 28.64], [-12.37, 4.96, 28.75], [-10.74, 2.13, 26.44], [-0.27, 3.34, 27.26], [-13.05, 3.87, 26.63], [-14.36, 2.02, 27.3]], "relaxed_positions_A": [[-7.98, 3.59, 7.18], [-10.66, 2.18, 7.18], [-6.23, 3.67, 6.86], [-8.91, 2.1, 6.87], [-10.76, 4.79, 8.45], [-8.08, 0.98, 8.45], [-8.59, 4.67, 8.57], [-5.9, 1.09, 8.57], [-8.04, 3.79, 10.21], [-10.72, 1.97, 10.21], [-6.15, 3.68, 10.16], [-8.83, 2.08, 10.16], [-10.73, 4.75, 11.82], [-8.05, 1.01, 11.82], [-8.55, 4.67, 11.82], [-5.87, 1.09, 11.82], [-8.04, 3.81, 13.46], [-10.73, 1.96, 13.46], [-6.16, 3.65, 13.46], [-8.85, 2.11, 13.46], [-10.73, 4.75, 15.11], [-8.05, 1.01, 15.11], [-8.55, 4.67, 15.11], [-5.87, 1.09, 15.11], [-8.04, 3.81, 16.75], [-10.73, 1.96, 16.75], [-6.16, 3.65, 16.75], [-8.85, 2.11, 16.75], [-10.73, 4.75, 18.4], [-8.05, 1.01, 18.4], [-8.55, 4.67, 18.4], [-5.87, 1.09, 18.4], [-8.04, 3.81, 20.04], [-10.73, 1.96, 20.04], [-6.16, 3.65, 20.04], [-8.85, 2.11, 20.04], [-10.75, 4.76, 21.68], [-8.07, 0.98, 21.67], [-8.56, 4.65, 21.68], [-5.89, 1.1, 21.71], [-8.1, 3.74, 23.28], [-10.74, 1.98, 23.29], [-6.2, 3.67, 23.34], [-8.86, 2.04, 23.33], [-10.86, 4.65, 25.17], [-8.3, 0.9, 25.05], [-8.6, 4.55, 24.92], [-6.11, 1.17, 24.99], [-2.61, 3.59, 7.18], [-5.29, 2.18, 7.18], [-0.86, 3.67, 6.86], [-3.54, 2.1, 6.87], [-5.39, 4.79, 8.45], [-2.71, 0.98, 8.45], [-3.22, 4.67, 8.57], [-0.54, 1.09, 8.57], [-2.67, 3.79, 10.21], [-5.35, 1.97, 10.21], [-0.78, 3.68, 10.16], [-3.47, 2.08, 10.16], [-5.36, 4.75, 11.82], [-2.68, 1.01, 11.82], [-3.18, 4.67, 11.82], [-0.5, 1.09, 11.82], [-2.67, 3.81, 13.46], [-5.36, 1.96, 13.46], [-0.8, 3.65, 13.46], [-3.48, 2.11, 13.46], [-5.36, 4.75, 15.11], [-2.68, 1.01, 15.11], [-3.18, 4.67, 15.11], [-0.5, 1.09, 15.11], [-2.67, 3.81, 16.75], [-5.36, 1.96, 16.75], [-0.8, 3.65, 16.75], [-3.48, 2.11, 16.75], [-5.36, 4.75, 18.4], [-2.68, 1.01, 18.4], [-3.18, 4.67, 18.4], [-0.5, 1.09, 18.4], [-2.67, 3.81, 20.04], [-5.36, 1.96, 20.04], [-0.8, 3.65, 20.04], [-3.48, 2.11, 20.04], [-5.36, 4.76, 21.67], [-2.67, 1.01, 21.72], [-3.2, 4.64, 21.73], [-0.52, 1.05, 21.56], [-2.71, 3.72, 23.38], [-5.39, 1.98, 23.33], [-0.85, 3.53, 23.32], [-3.53, 2.02, 23.45], [-5.54, 4.87, 24.92], [-2.48, 0.87, 25.0], [-3.4, 4.59, 25.05], [-0.49, 0.73, 24.5], [-13.35, 3.59, 7.18], [-16.03, 2.18, 7.18], [-11.6, 3.67, 6.86], [-14.28, 2.1, 6.87], [-0.03, 4.79, 8.45], [-13.45, 0.98, 8.45], [-13.96, 4.67, 8.57], [-11.27, 1.09, 8.57], [-13.4, 3.79, 10.21], [-16.09, 1.97, 10.21], [-11.52, 3.68, 10.16], [-14.2, 2.08, 10.16], [-16.1, 4.75, 11.82], [-13.42, 1.01, 11.82], [-13.92, 4.67, 11.82], [-11.24, 1.09, 11.82], [-13.41, 3.81, 13.46], [-16.09, 1.96, 13.46], [-11.53, 3.65, 13.46], [-14.22, 2.11, 13.46], [-16.1, 4.75, 15.11], [-13.42, 1.01, 15.11], [-13.92, 4.67, 15.11], [-11.24, 1.09, 15.11], [-13.41, 3.81, 16.75], [-16.09, 1.96, 16.75], [-11.53, 3.65, 16.75], [-14.22, 2.11, 16.75], [-16.1, 4.75, 18.4], [-13.42, 1.01, 18.4], [-13.92, 4.67, 18.4], [-11.24, 1.09, 18.4], [-13.41, 3.81, 20.04], [-16.09, 1.96, 20.04], [-11.53, 3.65, 20.04], [-14.22, 2.11, 20.04], [-0.04, 4.73, 21.75], [-13.43, 1.0, 21.68], [-13.93, 4.66, 21.69], [-11.24, 1.09, 21.67], [-13.37, 3.81, 23.31], [-16.09, 1.87, 23.21], [-11.49, 3.68, 23.32], [-14.2, 2.12, 23.32], [0.04, 4.58, 25.04], [-13.56, 1.03, 25.04], [-13.82, 4.66, 24.96], [-11.24, 1.15, 24.95], [-6.33, 1.89, 46.95], [-4.33, 3.08, 46.27], [-0.29, 3.08, 46.28], [-2.31, 1.91, 46.93], [-0.3, 4.96, 44.75], [-6.33, 0.62, 44.82], [-2.3, 0.63, 44.84], [-4.31, 4.96, 44.73], [-2.32, 2.03, 42.79], [-0.3, 3.47, 42.76], [-4.32, 3.49, 42.74], [-6.32, 2.04, 42.77], [-4.33, 4.95, 40.78], [-2.31, 0.61, 40.78], [-6.34, 0.61, 40.78], [-0.29, 4.93, 40.78], [-6.34, 2.07, 38.79], [-4.31, 3.49, 38.8], [-0.29, 3.5, 38.79], [-2.3, 2.05, 38.79], [-0.29, 4.95, 36.81], [-6.32, 0.61, 36.81], [-2.3, 0.61, 36.8], [-4.3, 4.93, 36.81], [-2.3, 2.07, 34.82], [-0.27, 3.49, 34.82], [-4.31, 3.5, 34.82], [-6.31, 2.05, 34.82], [-4.3, 4.95, 32.83], [-2.28, 0.61, 32.84], [-6.31, 0.61, 32.83], [-0.26, 4.93, 32.83], [-6.34, 2.07, 30.78], [-4.34, 3.5, 30.82], [-0.28, 3.48, 30.91], [-2.31, 2.09, 30.93], [-0.25, 4.94, 29.02], [-6.27, 0.71, 28.71], [-2.3, 0.49, 29.12], [-4.33, 4.94, 28.76], [-2.24, 1.99, 27.3], [-8.32, 3.6, 26.58], [-3.66, 3.74, 26.68], [-6.0, 2.3, 26.58], [-14.38, 1.89, 46.95], [-12.38, 3.08, 46.27], [-8.34, 3.08, 46.28], [-10.36, 1.91, 46.93], [-8.35, 4.96, 44.75], [-14.39, 0.62, 44.82], [-10.35, 0.63, 44.84], [-12.36, 4.96, 44.73], [-10.37, 2.03, 42.79], [-8.35, 3.47, 42.76], [-12.37, 3.49, 42.74], [-14.38, 2.04, 42.77], [-12.38, 4.95, 40.78], [-10.36, 0.61, 40.78], [-14.39, 0.61, 40.78], [-8.34, 4.93, 40.78], [-14.39, 2.07, 38.79], [-12.37, 3.49, 38.8], [-8.35, 3.5, 38.79], [-10.35, 2.05, 38.79], [-8.34, 4.95, 36.81], [-14.37, 0.61, 36.81], [-10.35, 0.61, 36.8], [-12.36, 4.93, 36.81], [-10.35, 2.07, 34.82], [-8.32, 3.49, 34.82], [-12.36, 3.5, 34.82], [-14.36, 2.05, 34.82], [-12.36, 4.95, 32.83], [-10.33, 0.61, 32.84], [-14.36, 0.61, 32.83], [-8.32, 4.93, 32.83], [-14.36, 2.13, 30.97], [-12.32, 3.5, 30.82], [-8.33, 3.54, 30.76], [-10.31, 2.04, 30.74], [-8.31, 4.98, 28.67], [-14.32, 0.59, 29.12], [-10.41, 0.58, 28.71], [-12.4, 4.93, 28.83], [-10.24, 1.82, 26.52], [-0.24, 3.31, 27.14], [-12.99, 4.02, 26.54], [-14.26, 2.08, 27.26]], "largest_force_eV_per_A": 0.049}, "run_times": ["structure search with the learned potential PET-MAD and D3 (232 atoms): 554 s on 16 vCPUs (Intel Xeon).", "r²SCAN+rVV10 potentials and edges of a bulk crystal in our DFT code, 2 runs (4 to 8 atoms): 5 to 7 s each on 16 vCPUs (AMD EPYC, Intel Xeon).", "HSE06 band edges of a bulk crystal in our DFT code, 2 runs (4 to 8 atoms): 9 s each on 16 vCPUs (AMD EPYC).", "r²SCAN+rVV10 relaxation of a slab in our DFT code, 6 runs (88 to 232 atoms): 123 to 3,931 s each on 16 vCPUs (AMD EPYC, Intel Xeon).", "r²SCAN+rVV10 single point of a slab in our DFT code, 5 runs (88 to 232 atoms): 45 to 383 s each on 16 vCPUs (AMD EPYC, Intel Xeon)."]}